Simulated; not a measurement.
{"formula": "Sc4AgP", "space_group": "F-43m", "property": "magnetic ground state among collinear orders", "method": {"name": "r²SCAN", "program": "dft", "known_error": "On metals with no moment on V to Ni or in an f shell in our tests, it told rightly whether a magnet has a net moment or is an antiferromagnet in 4 of 7, gave moments to 7 of 18 that have no magnetic order, and made weak magnets' moments several times too large. Its competing phases and elements may have used any of our builds. Put on one zero, their energies agreed within 0.13 meV per atom in nine of ten, but about one magnetic run in fifty ended in another state."}, "notes": ["The moments are spins alone, and a site's is that within a sphere whose radius is about 0.4 of its atom's shortest bond.", "A label such as Sc1 counts that element's sites, in the structure's order.", "The polarisation is averaged over about 0.1 eV."], "caution": "Some of these results are doubtful; see the notes after them.", "values": {"magnetic_order": "ferromagnetic", "kind_of_order_is_decided_in_this_method": false, "net_moment_μB_per_formula_unit": 1.13, "magnetisation_T": 0.11, "site_moments_μB": {"Sc1": 0.21, "Sc2": 0.16, "Sc3": 0.12}, "spin_polarisation_at_fermi_level_percent": 11, "list_of_orders": [{"order": "parallel spins", "energy_meV_per_magnetic_atom": 0}, {"order": "no moments", "energy_meV_per_magnetic_atom": 2.6}]}, "structure": {"cell": {"a": 12.515}, "sites": [["Sc", "16e", 0.109, 0.109, 0.109], ["Sc", "24f", 0.3151, 0, 0], ["Sc", "24g", 0.5624, 0.25, 0.25], ["Ag", "16e", 0.3346, 0.3346, 0.3346], ["P", "16e", 0.8952, 0.8952, 0.8952]], "relaxed_in": "r²SCAN", "starting_structure": "a guess, made by putting other elements into another crystal's structure, and relaxing or resizing it with learned potentials"}, "ground_state": {"method": "r²SCAN", "program": "dft", "energy_above_hull_meV_per_atom": 22}, "notes_on_the_results": {"notes": ["By their coarse meshes of k-points, the list's energies can be several meV off.", "The magnetic order is undecided, since the lowest states are too close to rank with confidence. One of them has no moments, and the values are for another. DFT often gives a metal weak moments that the real one lacks, so this one's may not be real.", "This is the lowest state found from 46 collinear starts. The list's distances and energies, per Sc, are from rougher runs with fewer k-points, on the structure relaxed from parallel spins. With the full k-points, and relaxed only where that promised a gain, the best other state lies 3.2 meV per Sc higher.", "It isn't a half-metal: the majority spin has a gap of 0.05 eV, but the Fermi level lies 0.18 eV below it."]}}